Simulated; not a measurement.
{"series": "Diffusion of O along the Σ7 (21-30)[0001] symmetric tilt boundary of metals", "what_changes": "the host", "about": "These values are gathered from the members' own records, and the series may have further members that aren't given here. A pair of members is compared in the methods that have both. The methods disagree on it if two put it in opposite orders, each by more than any stated margin, and it's otherwise too close to tell if one is within that margin. Signs are counted likewise. A percentage is null where the mean size is within the margin. Agreement between methods doesn't show that they're right.", "quantities": [{"quantity": "activation energy in the easiest direction, in eV", "methods_and_checks": [{"for": ["Co (hcp)"], "about": "Each activation energy counts from the lowest state in its own cell, so a boundary that binds the mover can have a higher one than the crystal and still carry more. H, B, C, N and O were made to travel only as interstitials. This sort missed its lab check, of activation energies in metals. Differences between guests in one metal were off by 0.41 eV, or 148% of their measured size. Differences between metals' self-diffusion were off by 0.50 eV, or 54% of their measured size. Most guests' measurements are of the triple product, which includes segregation, and were compared with the route's top over the guest in the perfect crystal. The median of three of our higher-energy boundaries stood for a polycrystal. Each was taken in its easiest direction, though a real polycrystal needs the harder ones too."}, {"for": ["Ru (hcp)"], "about": "r²SCAN forms and saddles in the DFT code, from a learned potential's search, with the other methods as single points on those structures, scaled to their own lattices. They're at 0 K, with one defect in a small periodic cell. Each activation energy counts from the lowest state in its own cell, so a boundary that binds the mover can have a higher one than the crystal and still carry more. H, B, C, N and O were made to travel only as interstitials. This sort missed its lab check, of activation energies in metals. Differences between guests in one metal were off by 0.41 eV, or 148% of their measured size. Differences between metals' self-diffusion were off by 0.50 eV, or 54% of their measured size. Most guests' measurements are of the triple product, which includes segregation, and were compared with the route's top over the guest in the perfect crystal. The median of three of our higher-energy boundaries stood for a polycrystal. Each was taken in its easiest direction, though a real polycrystal needs the harder ones too."}], "members": [{"member": "Co (hcp)"}, {"member": "Ru (hcp)", "r²SCAN": 0.7, "PBEsol": 0.76, "RPBE": 0.67}]}, {"quantity": "segregation energy of the lowest state, in eV (negative where it's bound)", "methods_and_checks": [{"for": ["Co (hcp)"], "about": "Each activation energy counts from the lowest state in its own cell, so a boundary that binds the mover can have a higher one than the crystal and still carry more. H, B, C, N and O were made to travel only as interstitials. This sort missed its lab check, of activation energies in metals. Differences between guests in one metal were off by 0.41 eV, or 148% of their measured size. Differences between metals' self-diffusion were off by 0.50 eV, or 54% of their measured size. Most guests' measurements are of the triple product, which includes segregation, and were compared with the route's top over the guest in the perfect crystal. The median of three of our higher-energy boundaries stood for a polycrystal. Each was taken in its easiest direction, though a real polycrystal needs the harder ones too."}, {"for": ["Ru (hcp)"], "about": "r²SCAN forms and saddles in the DFT code, from a learned potential's search, with the other methods as single points on those structures, scaled to their own lattices. They're at 0 K, with one defect in a small periodic cell. Each activation energy counts from the lowest state in its own cell, so a boundary that binds the mover can have a higher one than the crystal and still carry more. H, B, C, N and O were made to travel only as interstitials. This sort missed its lab check, of activation energies in metals. Differences between guests in one metal were off by 0.41 eV, or 148% of their measured size. Differences between metals' self-diffusion were off by 0.50 eV, or 54% of their measured size. Most guests' measurements are of the triple product, which includes segregation, and were compared with the route's top over the guest in the perfect crystal. The median of three of our higher-energy boundaries stood for a polycrystal. Each was taken in its easiest direction, though a real polycrystal needs the harder ones too."}], "members": [{"member": "Co (hcp)"}, {"member": "Ru (hcp)", "r²SCAN": -2.04, "PBEsol": -2.18, "RPBE": -1.91}]}, {"quantity": "activation energy in the easiest direction less the perfect crystal's, in eV", "methods_and_checks": [{"for": ["Co (hcp)"], "about": "Each activation energy counts from the lowest state in its own cell, so a boundary that binds the mover can have a higher one than the crystal and still carry more. H, B, C, N and O were made to travel only as interstitials. This sort missed its lab check, of activation energies in metals. Differences between guests in one metal were off by 0.41 eV, or 148% of their measured size. Differences between metals' self-diffusion were off by 0.50 eV, or 54% of their measured size. Most guests' measurements are of the triple product, which includes segregation, and were compared with the route's top over the guest in the perfect crystal. The median of three of our higher-energy boundaries stood for a polycrystal. Each was taken in its easiest direction, though a real polycrystal needs the harder ones too."}, {"for": ["Ru (hcp)"], "about": "r²SCAN forms and saddles in the DFT code, from a learned potential's search, with the other methods as single points on those structures, scaled to their own lattices. They're at 0 K, with one defect in a small periodic cell. Each activation energy counts from the lowest state in its own cell, so a boundary that binds the mover can have a higher one than the crystal and still carry more. H, B, C, N and O were made to travel only as interstitials. This sort missed its lab check, of activation energies in metals. Differences between guests in one metal were off by 0.41 eV, or 148% of their measured size. Differences between metals' self-diffusion were off by 0.50 eV, or 54% of their measured size. Most guests' measurements are of the triple product, which includes segregation, and were compared with the route's top over the guest in the perfect crystal. The median of three of our higher-energy boundaries stood for a polycrystal. Each was taken in its easiest direction, though a real polycrystal needs the harder ones too."}], "members": [{"member": "Co (hcp)"}, {"member": "Ru (hcp)", "r²SCAN": -0.43, "PBEsol": -0.27, "RPBE": -0.31}]}, {"quantity": "activation energy of that mover's dilute flux in the easiest direction less the perfect crystal's, in eV (with the segregation energy counted)", "methods_and_checks": [{"for": ["Co (hcp)"], "about": "Each activation energy counts from the lowest state in its own cell, so a boundary that binds the mover can have a higher one than the crystal and still carry more. H, B, C, N and O were made to travel only as interstitials. This sort missed its lab check, of activation energies in metals. Differences between guests in one metal were off by 0.41 eV, or 148% of their measured size. Differences between metals' self-diffusion were off by 0.50 eV, or 54% of their measured size. Most guests' measurements are of the triple product, which includes segregation, and were compared with the route's top over the guest in the perfect crystal. The median of three of our higher-energy boundaries stood for a polycrystal. Each was taken in its easiest direction, though a real polycrystal needs the harder ones too."}, {"for": ["Ru (hcp)"], "about": "r²SCAN forms and saddles in the DFT code, from a learned potential's search, with the other methods as single points on those structures, scaled to their own lattices. They're at 0 K, with one defect in a small periodic cell. Each activation energy counts from the lowest state in its own cell, so a boundary that binds the mover can have a higher one than the crystal and still carry more. H, B, C, N and O were made to travel only as interstitials. This sort missed its lab check, of activation energies in metals. Differences between guests in one metal were off by 0.41 eV, or 148% of their measured size. Differences between metals' self-diffusion were off by 0.50 eV, or 54% of their measured size. Most guests' measurements are of the triple product, which includes segregation, and were compared with the route's top over the guest in the perfect crystal. The median of three of our higher-energy boundaries stood for a polycrystal. Each was taken in its easiest direction, though a real polycrystal needs the harder ones too."}], "members": [{"member": "Co (hcp)"}, {"member": "Ru (hcp)", "r²SCAN": -2.48, "PBEsol": -2.46, "RPBE": -2.22}]}]}